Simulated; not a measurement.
{"material": "I-42m Cu₂WS₄(001) on Pa-3 RuS₂(100)", "family": "junctions of semiconductors and insulators", "design": {"substrate": "RuS2", "film": "Cu2WS4", "fit": 1}, "method": "One abrupt interface between two stoichiometric slabs in vacuum, at 0 K, with the film strained to the substrate. Indices are on the axes of each space group's standard setting. Each crystal was relaxed beforehand in r²SCAN+rVV10 in VASP. The learned potential PET-MAD ranked its faces and endings, and with D3 chose the arrangement, and but for magnetic metals and some other magnets set the film's thinning and inner displacements and each slab's far face, which DFT holds as they are. r²SCAN+rVV10 in our DFT code (PAW, 480 eV, dipole correction) relaxed up to 6 Å on each side of the interface, and the same atoms of each slab alone, for up to three pairs of endings. The values are those of the pair with the highest work of separation less the cost of its two cuts, which is the potential's less what the bare slabs gain in DFT. Band edges are those of the unstrained bulk crystals in HSE06, plus any spin–orbit shift from r²SCAN in VASP, lined up by the atoms' potentials in each slab's middle, and followed to the interface along any field there.", "check_against_measurements": {"summary": "The valence offsets were compared with published measurements on 103 pairs, whatever face was measured, and the conduction offsets on 40, many of them derived from measured gaps. They were 0.91 and 0.93 eV off (root mean square). Half of the valence offsets were within 0.38 eV, but 19 missed by over 1 eV, and the worst by 3.9 eV. Sorted afterwards, those with a face that is said to be made neutral by a partly filled plane, or with a warning of a field, did no better than predicting no change, and those with a gap of over 6 eV were about 1.2 eV off. The work and the dipole are unchecked. About a fifth of the library was added after this comparison: most of its magnets, ordered alloys and semimetals, every crystal of over 24 atoms, and those with Pr, Nd or a noble gas.", "properties": {"valence offset": {"bar": "missed, with a mean error in a change of 0.92 eV, against a bar of 0.35 and 1.76 for predicting no change", "least_change_taken_as_resolved": "0.95 eV"}, "conduction offset": {"bar": "missed, with a mean error in a change of 0.70 eV, against a bar of 0.35 and 1.42 for predicting no change", "least_change_taken_as_resolved": "0.95 eV"}}}, "known_limit": "Our DFT code often warns that a k-mesh, which is shifted off Γ, lacks the crystal's symmetry. For 107 bulk crystals with that warning, the HSE06 gaps were within 0.1 eV of VASP's. Its effect on the slabs is untested.", "warnings": ["Nothing tests how far the two crystals would react in time, or whether this interface could be grown. Other faces, endings or oxygen contents can give very different values."], "substrate": {"formula": "RuS2", "space_group": "Pa-3", "lattice_lengths_A": [5.618, 5.618, 5.618], "face": "(100)", "cells_in_the_ending": 1, "outer_planes_before_relaxing": "S₂, Ru₂ at 0.6 Å, S₂ at 1.3 Å, S₂ at 2.8 Å", "on_the_relaxed_bare_face": "each element's outermost atom lies at a depth of 0.0 Å for S and 0.7 Å for Ru", "hse06_gap_eV": 1.75, "r2scan_rvv10_gap_without_spin_orbit_coupling_eV": 0.89, "spin_orbit_coupling_included": true, "bare_ionisation_energy_eV": 6.11, "bare_electron_affinity_eV": 4.36}, "film": {"formula": "Cu2WS4", "space_group": "I-42m", "lattice_lengths_A": [5.397, 5.397, 10.104], "face": "(001)", "cells_in_the_ending": 1, "outer_planes_before_relaxing": "S₂, Cu₂W at 1.3 Å, S₂ at 2.6 Å", "on_the_relaxed_bare_face": "each element's outermost atom lies at a depth of 0.0 Å for S, 1.2 Å for W and 1.2 Å for Cu", "note": "The lattice lengths are the unstrained crystal's, and the bare levels the strained film's.", "hse06_gap_eV": 2.3, "r2scan_rvv10_gap_without_spin_orbit_coupling_eV": 1.61, "spin_orbit_coupling_included": true, "bare_ionisation_energy_eV": 6.26, "bare_electron_affinity_eV": 3.96}, "fit": "1 cell of Cu₂WS₄(001) on 1 of RuS₂(100), with [100] along [010], in 31.6 Å² and 76 atoms; the film is strained by +4.1% and +4.1% in the plane and −4.6% along its normal", "values": {"valence_offset_eV": -0.24, "conduction_offset_eV": 0.31, "work_of_separation_J_per_m2": 0.93, "shortest_distance_across_A": 2.45, "interface_dipole_eV": -0.09, "alignment": "straddling (type I), with the lower conduction edge in RuS₂ and the higher valence edge in RuS₂"}, "standard_errors": {}, "definitions": {"valence_offset_eV": "The film's valence edge less the substrate's.", "conduction_offset_eV": "The film's conduction edge less the substrate's.", "work_of_separation_J_per_m2": "The energy to part the interface into two relaxed slabs, with the film still strained.", "shortest_distance_across_A": "The shortest distance between an atom of the substrate and one of the film.", "interface_dipole_eV": "How far joining raises the film's levels against the substrate's, from where a common vacuum level puts them."}, "search": ["the learned potential PET-MAD, with D3's dispersion, relaxed 32 placings, and has a work of separation of 0.98 J/m² for this one", "RuS₂ ends, before relaxing and in one cell of its face, in S₂, Ru₂ at 0.6 Å, S₂ at 1.3 Å, S₂ at 2.8 Å", "Cu₂WS₄ ends, before relaxing and in one cell of its face, in S₂, Cu₂W at 1.3 Å, S₂ at 2.6 Å"], "other_endings": [], "bonding": "shortest distance across 2.45 Å (S–Ru, the film's atom first); contacts within 1.17 times their covalent radii and 0.7 Å of both atoms' shortest: S–Ru 6.3 per nm² at 2.45 Å", "structure": {"cell_A": [[5.618, 0.0, 0.0], [0.0, 5.618, 0.0], [0.0, 0.0, 53.76]], "symbols": "S S Ru Ru S S S S Ru Ru S S S S Ru Ru S S S S Ru Ru S S S S Ru Ru S S S S Ru Ru S S S S Ru Ru S S S S Ru Ru S S S S Cu Cu W S S S S Cu Cu W S S S S Cu Cu W S S S S Cu Cu W S S", "substrate_atoms": 48, "positions_from_the_learned_potential_A": [[3.44, 3.38, 7.04], [4.99, 0.56, 7.03], [5.59, 2.7, 7.73], [2.85, 5.5, 7.74], [2.18, 2.1, 8.24], [0.63, 4.91, 8.24], [3.43, 4.97, 9.81], [5.0, 2.16, 9.8], [5.61, 5.61, 10.45], [2.82, 2.8, 10.45], [2.17, 0.63, 11.09], [0.64, 3.44, 11.09], [3.44, 3.44, 12.63], [4.99, 0.63, 12.63], [0.0, 2.81, 13.26], [2.81, 0.0, 13.26], [2.18, 2.18, 13.89], [0.63, 4.99, 13.89], [3.44, 4.99, 15.44], [4.99, 2.18, 15.44], [0.0, 0.0, 16.07], [2.81, 2.81, 16.07], [2.18, 0.63, 16.7], [0.63, 3.44, 16.7], [3.44, 3.44, 18.25], [4.99, 0.63, 18.25], [0.0, 2.81, 18.88], [2.81, 0.0, 18.88], [2.18, 2.18, 19.5], [0.63, 4.99, 19.5], [3.44, 4.99, 21.06], [4.99, 2.18, 21.06], [0.0, 0.0, 21.69], [2.81, 2.81, 21.69], [2.18, 0.63, 22.31], [0.63, 3.44, 22.31], [3.44, 3.44, 23.87], [4.98, 0.63, 23.86], [0.0, 2.81, 24.49], [2.8, 5.62, 24.49], [2.18, 2.17, 25.13], [0.63, 4.98, 25.13], [3.45, 4.97, 26.71], [4.97, 2.15, 26.71], [0.04, 5.57, 27.26], [2.77, 2.77, 27.26], [2.2, 0.61, 27.87], [0.6, 3.41, 27.86], [2.7, 0.46, 46.73], [0.07, 3.09, 46.72], [1.39, 4.59, 45.47], [4.19, 1.78, 45.47], [1.38, 1.78, 45.49], [2.69, 3.09, 44.24], [0.07, 0.46, 44.25], [5.51, 3.27, 41.84], [2.88, 0.29, 41.84], [4.2, 1.78, 40.61], [1.38, 4.58, 40.61], [4.19, 4.59, 40.61], [5.51, 0.28, 39.38], [2.88, 3.27, 39.38], [2.7, 0.46, 37.02], [0.07, 3.1, 37.02], [1.39, 4.59, 35.79], [4.19, 1.78, 35.79], [1.38, 1.78, 35.79], [2.7, 3.09, 34.56], [0.07, 0.46, 34.56], [5.53, 3.29, 32.2], [2.86, 0.26, 32.19], [4.19, 1.78, 31.01], [1.38, 4.58, 30.96], [4.2, 4.59, 30.97], [5.47, 0.34, 29.7], [2.93, 3.22, 29.71]], "relaxed_positions_A": [[3.44, 3.38, 7.04], [4.99, 0.56, 7.03], [5.59, 2.7, 7.73], [2.85, 5.5, 7.74], [2.18, 2.1, 8.24], [0.63, 4.91, 8.24], [3.43, 4.97, 9.81], [5.0, 2.16, 9.8], [5.61, 5.61, 10.45], [2.82, 2.8, 10.45], [2.17, 0.63, 11.09], [0.64, 3.44, 11.09], [3.44, 3.44, 12.63], [4.99, 0.63, 12.63], [0.0, 2.81, 13.26], [2.81, 0.0, 13.26], [2.18, 2.18, 13.89], [0.63, 4.99, 13.89], [3.44, 4.99, 15.44], [4.99, 2.18, 15.44], [0.0, 0.0, 16.07], [2.81, 2.81, 16.07], [2.18, 0.63, 16.7], [0.63, 3.44, 16.7], [3.44, 3.44, 18.25], [4.99, 0.63, 18.25], [0.0, 2.81, 18.88], [2.81, 0.0, 18.88], [2.18, 2.18, 19.5], [0.63, 4.99, 19.5], [3.44, 4.99, 21.06], [4.99, 2.18, 21.06], [0.0, 0.0, 21.69], [2.81, 2.81, 21.69], [2.18, 0.63, 22.31], [0.63, 3.44, 22.31], [3.44, 3.44, 23.86], [4.98, 0.63, 23.86], [-0.01, 2.8, 24.49], [2.81, 5.61, 24.49], [2.17, 2.17, 25.13], [0.63, 4.98, 25.13], [3.44, 4.96, 26.69], [4.97, 2.15, 26.69], [0.03, 5.55, 27.27], [2.76, 2.75, 27.27], [2.21, 0.58, 27.88], [0.58, 3.39, 27.88], [2.7, 0.46, 46.66], [0.07, 3.1, 46.65], [1.4, 4.59, 45.4], [4.2, 1.78, 45.4], [1.39, 1.78, 45.42], [2.7, 3.09, 44.17], [0.08, 0.47, 44.18], [5.51, 3.27, 41.77], [2.88, 0.29, 41.77], [4.2, 1.78, 40.54], [1.39, 4.59, 40.54], [4.2, 4.59, 40.54], [5.52, 0.29, 39.31], [2.88, 3.28, 39.31], [2.7, 0.46, 36.95], [0.07, 3.1, 36.95], [1.39, 4.59, 35.72], [4.2, 1.78, 35.72], [1.39, 1.78, 35.72], [2.71, 3.1, 34.49], [0.07, 0.47, 34.49], [5.53, 3.31, 32.15], [2.88, 0.25, 32.15], [4.19, 1.78, 30.97], [1.4, 4.59, 30.88], [4.21, 4.59, 30.88], [5.49, 0.37, 29.68], [2.93, 3.2, 29.67]], "largest_force_eV_per_A": 0.052}, "notes_on_the_results": {"warnings": ["In the slab of Cu₂WS₄, the elements' potentials have shifted from the bulk's by amounts that differ by 0.56 eV, and their mean places its edges."]}, "run_times": ["structure search with the learned potential PET-MAD and D3 (76 atoms): 116 s on 16 vCPUs (Intel Xeon).", "r²SCAN+rVV10 potentials and edges of a bulk crystal in our DFT code, 2 runs (7 to 12 atoms): 5 to 9 s each on 16 vCPUs (AMD EPYC).", "HSE06 band edges of a bulk crystal in our DFT code, 2 runs (7 to 12 atoms): 9 to 12 s each on 16 vCPUs (AMD EPYC).", "r²SCAN+rVV10 relaxation of a slab in our DFT code, 3 runs (28 to 76 atoms): 35 to 262 s each on 16 vCPUs (AMD EPYC, Intel Xeon).", "r²SCAN+rVV10 single point of a slab in our DFT code, 3 runs (28 to 76 atoms): 14 to 94 s each on 16 vCPUs (AMD EPYC, Intel Xeon)."]}